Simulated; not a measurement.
{"formula": "Sc4NiB14", "space_group": "P4/mnc", "property": "Bader charges", "method": {"name": "r²SCAN, with Bader's analysis of the density", "program": "our DFT code", "known_error": "In our tests on over 100 crystals, our DFT code's and VASP's mean charges of an element differed by 0.01 e in the median, and by about 0.3 e at most, in perchlorates, where our DFT code's match a calculation with all the electrons."}, "notes": ["Sites are numbered by element in the order of the structure's list, and are given only where an element's atoms differ by 0.05 e or more.", "A Bader charge is not an oxidation state: in a salt it's usually smaller, and in an alloy it also counts how the atoms share the space.", "Our own script averages the atoms' charges, and gives any maximum of the density on a bond between two like atoms of a non-metal or metalloid to those atoms.", "Electrons between the atoms, as in an electride, count as an atom's unless the density has a maximum there."], "structure": {"cell": {"a": 7.027, "c": 7.169}, "sites": [["Sc", "8h", 0.195, 0.3347, 0], ["Ni", "2a", 0, 0, 0], ["B", "4e", 0, 0, 0.3881], ["B", "8g", 0.0871, 0.5871, 0.25], ["B", "16i", 0.0384, 0.8224, 0.2297]], "relaxed_in": "r²SCAN", "starting_structure": "a guess, made by putting other elements into another crystal's structure, and relaxing or resizing it with learned potentials"}, "values": {"mean_charges_e": {"Sc": 1.7, "Ni": -0.14, "B": -0.48}, "charges_of_unlike_sites_e": {"B1": -0.58, "B2": -0.35, "B3": -0.51}, "mean_basin_volumes_Å3": {"Sc": 9.9, "Ni": 10.3, "B": 9.1}}, "ground_state": {"method": "r²SCAN", "program": "our DFT code", "energy_above_hull_meV_per_atom": 0, "magnetic_order": "none"}, "run_times": {"this_property": ["Our DFT code, r²SCAN single point with Bader charges (38 atoms, 250 k-points): 31 s on 16 vCPUs (Intel Xeon)."]}}